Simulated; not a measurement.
{"series": "Clusters of 5 atoms on TiN(111), with a full layer of O in the places of the next N", "what_changes": "the metal", "about": "These values are gathered from the members' own records, and the series may have further members that aren't given here. A pair of members is compared in the methods that have both. The methods disagree on it if two put it in opposite orders, each by more than any stated margin, and it's otherwise too close to tell if one is within that margin. Signs are counted likewise. A percentage is null where the mean size is within the margin. Agreement between methods doesn't show that they're right.", "quantities": [{"quantity": "heaped less flat, for the whole cluster (positive if flat is lower), in eV", "methods_and_checks": ["Slab DFT in our DFT code, on the lowest flat and heaped clusters that a search with learned potentials and DFT found. Each semilocal method relaxed those, and any hybrid's or VASP's values are single points. A positive binding is a gain. One that breaks or much stretches a bond of the slab counts as reacted, and is used only where no other was found, or where most clusters react. A cluster is heaped if an atom sits on top of others, or stands over 1.2 Å above one and clearly further from the slab, so an upright one counts. Any other is called flat, and can be tilted, puckered or even three-dimensional. Either may be a saddle. This method missed our own marks against measurements. In r²SCAN+rVV10, dimers' binding on metals had a median error of 47% (0.09 eV; always guessing the measured median gives 34%), too strong in 6 of 14, with the right sign in 10 of 11 changes over 0.1 eV. Lone atoms' binding, nearly all on metals, had a median error of 26% (0.53 eV; always guessing the measured median gives 15%), too strong in 21 of 26, with the right sign in 48 of 62 changes over 0.1 eV. Whether the flat cluster of six is the lower gave the observed wetting in 50 of 59 pairs, and wrongly said 'wets' in 9 and 'does not wet' in 0, while guessing that metals alone are wetted gets 50. No nitride, silica or passivated face was among these. The search can miss a form's lowest cluster, and the slab, its mesh or a sheet's cell can be too small. A search of twice the effort from another seed, on 25 random pairs whose surface mostly stays intact, ended over 0.1 eV lower for 8 of 129 structures and as much higher for 1 (by at most 1.2 eV, or 11% of that one's binding against free atoms). It found 6 forms that the first hadn't, and missed 3. With a denser mesh (and a metal one layer thicker) or a wider sheet, the binding per atom of 12 clusters of four against free atoms moved by at most 0.09 eV (2%). Heaped less flat moved by at most 0.11 eV (10% of its mean size), but for one case whose new search missed the lowest heap, by 2.0 eV."], "members": [{"member": "Ag", "note": "Its flat form's atoms differ in height by 0.8 Å, so that form isn't a level layer.", "r²SCAN+rVV10": -0.35, "PBEsol": -0.71}, {"member": "Al", "note": "Its flat form's atoms differ in height by 1.0 Å, so that form isn't a level layer. Its own record lists doubts.", "r²SCAN+rVV10": -0.32, "RPBE": -0.36, "PBEsol": -0.23}, {"member": "Co", "note": "Its own record lists doubts.", "r²SCAN+rVV10": -0.38, "RPBE": -0.37}, {"member": "Cu", "note": "Its flat form's atoms differ in height by 1.0 Å, so that form isn't a level layer.", "r²SCAN+rVV10": -0.31, "RPBE": -0.34, "PBEsol": -0.33}, {"member": "Fe", "note": "Its own record lists doubts.", "r²SCAN+rVV10": -0.21, "RPBE": -0.13}, {"member": "Ir", "note": "A reacted structure lies 1.1 eV lower in r²SCAN+rVV10. Its own record lists doubts.", "r²SCAN+rVV10": -1.41, "PBEsol": -1.48}, {"member": "Mn", "r²SCAN+rVV10": 0.17, "RPBE": -0.41, "PBEsol": -0.27}, {"member": "Mo", "note": "Its own record lists doubts.", "r²SCAN+rVV10": -0.7, "RPBE": -0.91, "PBEsol": -0.87}, {"member": "Nb", "note": "Its flat form's atoms differ in height by 0.9 Å, so that form isn't a level layer. Its own record lists doubts.", "r²SCAN+rVV10": -0.74, "PBEsol": -0.88}, {"member": "Ni", "note": "Its own record lists doubts.", "r²SCAN+rVV10": -0.2, "RPBE": -0.87}, {"member": "Pd", "note": "Its own record lists doubts.", "r²SCAN+rVV10": -1.22, "RPBE": -1.36, "PBEsol": -1.26}, {"member": "Pt", "note": "Its flat form's atoms differ in height by 1.1 Å, so that form isn't a level layer. A reacted structure lies 1.0 eV lower in r²SCAN+rVV10. Its own record lists doubts.", "r²SCAN+rVV10": -1.57}, {"member": "Rh", "note": "A reacted structure lies 0.5 eV lower in r²SCAN+rVV10. Its own record lists doubts.", "r²SCAN+rVV10": -1.04, "RPBE": -0.92, "PBEsol": -1.66}, {"member": "Ru", "note": "Its own record lists doubts.", "r²SCAN+rVV10": -1.17, "RPBE": -1.47, "PBEsol": -1.02}, {"member": "Sb", "note": "Its flat form's atoms differ in height by 0.9 Å, so that form isn't a level layer.", "r²SCAN+rVV10": -1.67, "PBEsol": -1.69}, {"member": "Ta", "note": "Its flat form's atoms differ in height by 0.9 Å, so that form isn't a level layer. A reacted structure lies 4.6 eV lower in r²SCAN+rVV10. Its own record lists doubts.", "r²SCAN+rVV10": -1.04}, {"member": "Ti", "note": "A reacted structure lies 1.3 eV lower in r²SCAN+rVV10. Its own record lists doubts.", "r²SCAN+rVV10": 0.61, "PBEsol": 0.8}, {"member": "W", "note": "Its own record lists doubts.", "r²SCAN+rVV10": -1.16, "RPBE": -1.69, "PBEsol": -1.31}, {"member": "Zn", "note": "Its own record lists doubts.", "r²SCAN+rVV10": 0.02, "RPBE": 0.84, "PBEsol": -0.13}], "agreement": {"margin": 0.05, "PBEsol against r²SCAN+rVV10": {"on_each_member's_sign": {"agree": 12, "disagree": 1, "too_close_to_tell": 1}, "on_each_pair's_order": {"agree": 77, "disagree": 5, "too_close_to_tell": 9}, "mean_difference": -0.125, "mean_absolute_difference_as_percent_of_the_mean_size": 24.0, "mean_absolute_difference_in_changes_between_members_as_percent_of_their_mean_size": 32.9}, "RPBE against r²SCAN+rVV10": {"on_each_member's_sign": {"agree": 10, "disagree": 1, "too_close_to_tell": 1}, "on_each_pair's_order": {"agree": 48, "disagree": 7, "too_close_to_tell": 11}, "mean_difference": -0.123, "mean_absolute_difference_as_percent_of_the_mean_size": 51.2, "mean_absolute_difference_in_changes_between_members_as_percent_of_their_mean_size": 76.5}}}, {"quantity": "binding per atom, against lone adatoms, in eV", "methods_and_checks": ["Slab DFT in our DFT code, on the lowest flat and heaped clusters that a search with learned potentials and DFT found. Each semilocal method relaxed those, and any hybrid's or VASP's values are single points. A positive binding is a gain. One that breaks or much stretches a bond of the slab counts as reacted, and is used only where no other was found, or where most clusters react. A cluster is heaped if an atom sits on top of others, or stands over 1.2 Å above one and clearly further from the slab, so an upright one counts. Any other is called flat, and can be tilted, puckered or even three-dimensional. Either may be a saddle. This method missed our own marks against measurements. In r²SCAN+rVV10, dimers' binding on metals had a median error of 47% (0.09 eV; always guessing the measured median gives 34%), too strong in 6 of 14, with the right sign in 10 of 11 changes over 0.1 eV. Lone atoms' binding, nearly all on metals, had a median error of 26% (0.53 eV; always guessing the measured median gives 15%), too strong in 21 of 26, with the right sign in 48 of 62 changes over 0.1 eV. Whether the flat cluster of six is the lower gave the observed wetting in 50 of 59 pairs, and wrongly said 'wets' in 9 and 'does not wet' in 0, while guessing that metals alone are wetted gets 50. No nitride, silica or passivated face was among these. The search can miss a form's lowest cluster, and the slab, its mesh or a sheet's cell can be too small. A search of twice the effort from another seed, on 25 random pairs whose surface mostly stays intact, ended over 0.1 eV lower for 8 of 129 structures and as much higher for 1 (by at most 1.2 eV, or 11% of that one's binding against free atoms). It found 6 forms that the first hadn't, and missed 3. With a denser mesh (and a metal one layer thicker) or a wider sheet, the binding per atom of 12 clusters of four against free atoms moved by at most 0.09 eV (2%). Heaped less flat moved by at most 0.11 eV (10% of its mean size), but for one case whose new search missed the lowest heap, by 2.0 eV."], "members": [{"member": "Ag", "note": "Its flat form's atoms differ in height by 0.8 Å, so that form isn't a level layer.", "r²SCAN+rVV10": 0.64, "RPBE": 0.75, "PBEsol": 0.75}, {"member": "Al", "note": "Its flat form's atoms differ in height by 1.0 Å, so that form isn't a level layer. Its own record lists doubts.", "r²SCAN+rVV10": -0.23, "RPBE": -0.13, "PBEsol": -0.16}, {"member": "Au", "note": "Its own record lists doubts.", "r²SCAN+rVV10": 1.72, "RPBE": 1.54, "PBEsol": 1.75}, {"member": "Co", "note": "Its own record lists doubts.", "r²SCAN+rVV10": 0.19, "RPBE": 0.43}, {"member": "Cu", "note": "Its flat form's atoms differ in height by 1.0 Å, so that form isn't a level layer.", "r²SCAN+rVV10": 0.65, "RPBE": 0.76, "PBEsol": 0.59}, {"member": "Fe", "note": "Its own record lists doubts.", "r²SCAN+rVV10": 0.23, "RPBE": 0.28}, {"member": "Ir", "note": "A reacted structure lies 1.1 eV lower in r²SCAN+rVV10. Its own record lists doubts.", "r²SCAN+rVV10": 2.73, "RPBE": 2.82, "PBEsol": 2.85}, {"member": "Mn", "r²SCAN+rVV10": -0.06, "RPBE": -0.11, "PBEsol": -0.21}, {"member": "Mo", "note": "Its own record lists doubts.", "r²SCAN+rVV10": 0.81, "RPBE": 0.85, "PBEsol": 0.57}, {"member": "Nb", "note": "Its flat form's atoms differ in height by 0.9 Å, so that form isn't a level layer. Its own record lists doubts.", "r²SCAN+rVV10": -0.09, "PBEsol": -0.28}, {"member": "Ni", "note": "Its own record lists doubts.", "r²SCAN+rVV10": 0.62, "RPBE": 0.68}, {"member": "Pd", "note": "Its own record lists doubts.", "r²SCAN+rVV10": 0.8, "RPBE": 0.8, "PBEsol": 0.79}, {"member": "Pt", "note": "Its flat form's atoms differ in height by 1.1 Å, so that form isn't a level layer. A reacted structure lies 1.0 eV lower in r²SCAN+rVV10. Its own record lists doubts.", "r²SCAN+rVV10": 1.94, "PBEsol": 1.99}, {"member": "Rh", "note": "A reacted structure lies 0.5 eV lower in r²SCAN+rVV10. Its own record lists doubts.", "r²SCAN+rVV10": 1.05, "RPBE": 1.18, "PBEsol": 0.91}, {"member": "Ru", "note": "Its own record lists doubts.", "r²SCAN+rVV10": 0.94, "RPBE": 1.32, "PBEsol": 1.07}, {"member": "Sb", "note": "Its flat form's atoms differ in height by 0.9 Å, so that form isn't a level layer.", "r²SCAN+rVV10": 1.81, "RPBE": 1.84, "PBEsol": 1.68}, {"member": "Ta", "note": "Its flat form's atoms differ in height by 0.9 Å, so that form isn't a level layer. A reacted structure lies 4.6 eV lower in r²SCAN+rVV10. Its own record lists doubts.", "r²SCAN+rVV10": 0.12, "RPBE": 0.0, "PBEsol": -0.12}, {"member": "Ti", "note": "A reacted structure lies 1.3 eV lower in r²SCAN+rVV10. Its own record lists doubts.", "r²SCAN+rVV10": -0.77, "PBEsol": -0.84}, {"member": "W", "note": "Its own record lists doubts.", "r²SCAN+rVV10": 1.26, "RPBE": 1.28, "PBEsol": 0.96}, {"member": "Zn", "note": "Its own record lists doubts.", "r²SCAN+rVV10": 0.8, "RPBE": 0.27, "PBEsol": 0.78}], "agreement": {"margin": 0.04, "RPBE against r²SCAN+rVV10": {"on_each_member's_sign": {"agree": 16, "disagree": 0, "too_close_to_tell": 1}, "on_each_pair's_order": {"agree": 120, "disagree": 5, "too_close_to_tell": 11}, "mean_difference": 0.0282, "mean_absolute_difference_as_percent_of_the_mean_size": 15.3, "mean_absolute_difference_in_changes_between_members_as_percent_of_their_mean_size": 23.6}, "PBEsol against r²SCAN+rVV10": {"on_each_member's_sign": {"agree": 16, "disagree": 1}, "on_each_pair's_order": {"agree": 121, "disagree": 6, "too_close_to_tell": 9}, "mean_difference": -0.0612, "mean_absolute_difference_as_percent_of_the_mean_size": 12.5, "mean_absolute_difference_in_changes_between_members_as_percent_of_their_mean_size": 15.7}}}, {"quantity": "energy per atom over the bulk metal, in eV", "methods_and_checks": ["Slab DFT in our DFT code, on the lowest flat and heaped clusters that a search with learned potentials and DFT found. Each semilocal method relaxed those, and any hybrid's or VASP's values are single points. A positive binding is a gain. One that breaks or much stretches a bond of the slab counts as reacted, and is used only where no other was found, or where most clusters react. A cluster is heaped if an atom sits on top of others, or stands over 1.2 Å above one and clearly further from the slab, so an upright one counts. Any other is called flat, and can be tilted, puckered or even three-dimensional. Either may be a saddle. This method missed our own marks against measurements. In r²SCAN+rVV10, dimers' binding on metals had a median error of 47% (0.09 eV; always guessing the measured median gives 34%), too strong in 6 of 14, with the right sign in 10 of 11 changes over 0.1 eV. Lone atoms' binding, nearly all on metals, had a median error of 26% (0.53 eV; always guessing the measured median gives 15%), too strong in 21 of 26, with the right sign in 48 of 62 changes over 0.1 eV. Whether the flat cluster of six is the lower gave the observed wetting in 50 of 59 pairs, and wrongly said 'wets' in 9 and 'does not wet' in 0, while guessing that metals alone are wetted gets 50. No nitride, silica or passivated face was among these. The search can miss a form's lowest cluster, and the slab, its mesh or a sheet's cell can be too small. A search of twice the effort from another seed, on 25 random pairs whose surface mostly stays intact, ended over 0.1 eV lower for 8 of 129 structures and as much higher for 1 (by at most 1.2 eV, or 11% of that one's binding against free atoms). It found 6 forms that the first hadn't, and missed 3. With a denser mesh (and a metal one layer thicker) or a wider sheet, the binding per atom of 12 clusters of four against free atoms moved by at most 0.09 eV (2%). Heaped less flat moved by at most 0.11 eV (10% of its mean size), but for one case whose new search missed the lowest heap, by 2.0 eV."], "members": [{"member": "Ag", "note": "Its flat form's atoms differ in height by 0.8 Å, so that form isn't a level layer.", "r²SCAN+rVV10": 1.25, "RPBE": 0.74, "PBEsol": 1.24}, {"member": "Al", "note": "Its flat form's atoms differ in height by 1.0 Å, so that form isn't a level layer. Its own record lists doubts.", "r²SCAN+rVV10": 0.23, "RPBE": 0.28, "PBEsol": 0.24}, {"member": "Au", "note": "Its own record lists doubts.", "r²SCAN+rVV10": 1.5, "RPBE": 0.87, "PBEsol": 1.44}, {"member": "Co", "note": "Its own record lists doubts.", "r²SCAN+rVV10": 1.84, "RPBE": 1.85}, {"member": "Cu", "note": "Its flat form's atoms differ in height by 1.0 Å, so that form isn't a level layer.", "r²SCAN+rVV10": 1.49, "RPBE": 1.2, "PBEsol": 1.48}, {"member": "Fe", "note": "Its own record lists doubts.", "r²SCAN+rVV10": 1.74, "RPBE": 1.69}, {"member": "Ir", "note": "A reacted structure lies 1.1 eV lower in r²SCAN+rVV10. Its own record lists doubts.", "r²SCAN+rVV10": 3.21, "RPBE": 2.81, "PBEsol": 3.27}, {"member": "Mo", "note": "Its own record lists doubts.", "r²SCAN+rVV10": 2.53, "RPBE": 2.29, "PBEsol": 2.56}, {"member": "Nb", "note": "Its flat form's atoms differ in height by 0.9 Å, so that form isn't a level layer. Its own record lists doubts.", "r²SCAN+rVV10": 1.9, "PBEsol": 1.88}, {"member": "Ni", "note": "Its own record lists doubts.", "r²SCAN+rVV10": 1.72, "RPBE": 1.54}, {"member": "Pd", "note": "Its own record lists doubts.", "r²SCAN+rVV10": 1.82, "RPBE": 1.44, "PBEsol": 1.88}, {"member": "Pt", "note": "Its flat form's atoms differ in height by 1.1 Å, so that form isn't a level layer. A reacted structure lies 1.0 eV lower in r²SCAN+rVV10. Its own record lists doubts.", "r²SCAN+rVV10": 2.38, "RPBE": 1.9, "PBEsol": 2.4}, {"member": "Rh", "note": "A reacted structure lies 0.5 eV lower in r²SCAN+rVV10. Its own record lists doubts.", "r²SCAN+rVV10": 2.41, "RPBE": 2.2, "PBEsol": 2.48}, {"member": "Ru", "note": "Its own record lists doubts.", "r²SCAN+rVV10": 2.84, "RPBE": 2.55, "PBEsol": 2.99}, {"member": "Ta", "note": "Its flat form's atoms differ in height by 0.9 Å, so that form isn't a level layer. A reacted structure lies 4.6 eV lower in r²SCAN+rVV10. Its own record lists doubts.", "r²SCAN+rVV10": 2.35, "RPBE": 2.2, "PBEsol": 2.27}, {"member": "Ti", "note": "A reacted structure lies 1.3 eV lower in r²SCAN+rVV10. Its own record lists doubts.", "r²SCAN+rVV10": 0.4, "PBEsol": 0.33}, {"member": "W", "note": "Its own record lists doubts.", "r²SCAN+rVV10": 3.22, "RPBE": 2.85, "PBEsol": 3.14}, {"member": "Zn", "note": "Its own record lists doubts.", "r²SCAN+rVV10": 0.73, "RPBE": 0.46, "PBEsol": 0.74}], "agreement": {"margin": 0.04, "RPBE against r²SCAN+rVV10": {"on_each_member's_sign": {"agree": 16, "disagree": 0}, "on_each_pair's_order": {"agree": 111, "disagree": 2, "too_close_to_tell": 7}, "mean_difference": -0.274, "mean_absolute_difference_as_percent_of_the_mean_size": 14.4, "mean_absolute_difference_in_changes_between_members_as_percent_of_their_mean_size": 22.8}, "PBEsol against r²SCAN+rVV10": {"on_each_member's_sign": {"agree": 15, "disagree": 0}, "on_each_pair's_order": {"agree": 100, "disagree": 0, "too_close_to_tell": 5}, "mean_difference": 0.00533, "mean_absolute_difference_as_percent_of_the_mean_size": 2.6, "mean_absolute_difference_in_changes_between_members_as_percent_of_their_mean_size": 6.6}}}]}